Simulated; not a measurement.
{"formula": "MoSAt", "space_group": "F-43m", "property": "orbital make-up of the electronic states", "method": {"name": "r²SCAN+rVV10, with Löwdin's projections of the states", "program": "our DFT code", "known_error": "In our tests on 61 crystals, our DFT code and VASP agreed within 0.05 eV on a centre and 1 point on a share nine times in ten, but another choice of orbitals often changes a share by 10 to 60% of itself, and typically moves a centre by 0.1 eV, or by 0.3 for an early metal's d and 0.7 for a metal's p."}, "notes": ["Our DFT code projects the states on free atoms' orbitals, made orthogonal by Löwdin's method, and our own script averages over energy, so counts and shares are approximate.", "A shell's centre is the mean energy of the middle 80% of its filled states, over all its element's atoms, and its marks are the means around their 10% and 90% points. Its count includes its share of the bonds, so a formally empty shell has one too.", "Energies are from the valence-band top, and states are counted down to −17 eV. A shell may have gaps between its marks, so its centre is a mean and needn't be a level. Weight in a distant band can pull a mark far out, and the centre too.", "The shares of the highest filled and the lowest empty state are means over any states that are degenerate with them. Those within 0.3 eV can differ, since a flatter band nearby can outweigh that state.", "The rest of the states lies in shells that aren't named, such as most elements' outer s, or in no orbital, as between the atoms. Most metals' empty p shells aren't projected on, so their neighbours' counts and shares take in part of that weight.", "These states are calculated without spin–orbit coupling, which would split At 6p, and could mix or swap the make-up of the band edges.", "The remaining notes are on the crystal's structure and ground state.", "Nearly all the compounds of At from which the hull is built are copies of like elements' compounds, so a missing competing phase is likelier than usual.", "Spin–orbit coupling, left out unless a result names it, is strong in At. In our r²SCAN tests it raised four astatides' formation energies by 0.2 eV per At atom, lowered KAtF₄'s by as much, and narrowed the astatides' gaps by up to 0.9 eV.", "The ground state's two gaps alone don't show whether spin–orbit coupling has inverted the bands.", "With spin–orbit coupling a gap in r²SCAN+rVV10 is usually too narrow, unless the bands are inverted, so it needn't be nearer the real one than the gap without."], "caution": "The crystal's structure or ground state is in some doubt; see the notes after the results.", "structure": {"cell": {"a": 10.597}, "sites": [["Mo", "16e", 0.0923, 0.0923, 0.0923], ["S", "16e", 0.8747, 0.8747, 0.8747], ["At", "16e", 0.3753, 0.3753, 0.3753]], "relaxed_in": "r²SCAN+rVV10", "starting_structure": "a guess, made by putting other elements into another crystal's structure, with its cell estimated from like compounds, by learned potentials and a fit to DFT's volumes"}, "values": {"filled_shells": {"Mo 4d": {"electrons_per_atom": 5.2, "centre_eV": -2.69, "lower_mark_eV": -6.8, "upper_mark_eV": -0.3}, "S 3p": {"electrons_per_atom": 4.3, "centre_eV": -3.99, "lower_mark_eV": -5.5, "upper_mark_eV": -1.8}, "At 6p": {"electrons_per_atom": 5.1, "centre_eV": -3.17, "lower_mark_eV": -5.4, "upper_mark_eV": -1.2}}, "shares_within_0.3_eV_of_the_valence_band_top_percent": {"Mo 4d": 74, "S 3p": 11, "At 6p": 11, "the rest": 4}, "shares_within_0.3_eV_of_the_conduction_band_bottom_percent": {"Mo 4d": 77, "At 6p": 10, "S 3p": 5, "the rest": 8}, "shares_of_the_highest_filled_state_percent": {"Mo 4d": 48, "At 6p": 43, "S 3p": 6, "the rest": 3}, "shares_of_the_lowest_empty_state_percent": {"Mo 4d": 83, "At 6p": 5, "S 3p": 3, "the rest": 9}}, "ground_state": {"method": "r²SCAN+rVV10", "program": "our DFT code", "energy_above_hull_meV_per_atom": 0, "magnetic_order": "none"}, "notes_on_the_results": {"notes": ["The remaining notes are on the crystal's structure and ground state.", "At its size, the gap in r²SCAN+rVV10 is typically 20 to 40% too narrow, by our tests, and can be under half the real one."]}, "run_times": {"this_property": ["Our DFT code, r²SCAN+rVV10 single point with density of states (12 atoms, 5×5×5 k-mesh, 9×9×9 k-mesh for the density of states): 33 s on 16 vCPUs (Intel Xeon)."]}}